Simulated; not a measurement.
{"material": "Pnma Ir₂Si(001) on P-3m1 CaCd₂As₂(0001)", "family": "metals on semiconductors and insulators", "design": {"substrate": "CaCd2As2", "film": "Ir2Si", "fit": 1}, "method": "One abrupt interface between two stoichiometric slabs in vacuum, at 0 K, with the film strained to the substrate. Indices are on the axes of each space group's standard setting. Each crystal was relaxed beforehand in r²SCAN+rVV10 in VASP. The learned potential PET-MAD ranked its faces and endings, and with D3 chose the arrangement, and but for magnetic metals and some other magnets set the film's thinning and inner displacements and each slab's far face, which DFT holds as they are. r²SCAN+rVV10 in our DFT code (PAW, 480 eV, dipole correction) relaxed up to 6 Å on each side of the interface, and the same atoms of each slab alone, for up to three pairs of endings. The values are those of the pair with the highest work of separation less the cost of its two cuts, which is the potential's less what the bare slabs gain in DFT. Band edges are those of the unstrained bulk crystals in HSE06, plus any spin–orbit shift from r²SCAN in VASP, lined up by the atoms' potentials in each slab's middle, and followed to the interface along any field there.", "check_against_measurements": {"summary": "The barriers were compared with published measurements on 249 pairs, whatever face was measured and with a pair's two barriers related by its measured gap, and were 0.45 eV off for electrons and 0.53 for holes (root mean square), with the largest misses on wide gaps. Their differences between two substrates under one metal beat predicting none, though for electrons only narrowly without the gaps of over 5 eV, but those between two metals on one substrate didn't: they were 0.44 eV off against 0.38, though 70% of those measured at 0.2 eV or more had the right sign. The works were compared with those of 62 pairs, mostly from liquid drops on ceramics or glass and then raised by 28% (the median by which the solid metals' calculated surface energies exceed their liquids' measured surface tensions), and were 0.76 J/m² too high on average, most of all on nitrides, SiC and diamond, and their differences were worse than predicting none (1.04 against 0.54 J/m²). The dipole is unchecked. Where two metals' barriers were calculated to differ by 0.65 eV or more, the measured difference was typically a third of that, so a ranking of metals is the calculation's, and may not hold in real contacts. The 25 electron barriers that were calculated at 0.6 eV or less, with 1.5 eV or more for holes, were 0.5 eV too low on average. About a fifth of the library was added after this comparison: most of its magnets, ordered alloys and semimetals, every crystal of over 24 atoms, and those with Pr, Nd or a noble gas. Eleven electron barriers with those metals, seven of them Cr's, were then 0.77 eV off, or 0.43 without Cr on BN, which was 2.2 eV too low. Three more were stopped unfinished.", "properties": {"electron barrier": {"bar": "missed, with an error in a change of substrate of 0.63 eV, against a bar of 0.40 and 1.31 for predicting no change", "least_change_taken_as_resolved": "0.65 eV"}, "hole barrier": {"bar": "missed, with an error in a change of substrate of 0.80 eV, against a bar of 0.40 and 1.71 for predicting no change", "least_change_taken_as_resolved": "0.8 eV"}}, "failed": {"a barrier's change between two metals on one substrate": "an error of 0.44 eV, against a bar of 0.40 and 0.38 for predicting no change", "work of separation": "an error in a change of 1.04 J/m², against a bar of 0.45 and 0.54 for predicting no change"}}, "known_limit": "Against measurements of liquid metals on crystals with a gap, this method's works of separation did worse than predicting no change. They are those of ideal, clean faces, and can be many times the measured ones, above all on diamond, SiC and nitrides.", "warnings": ["Nothing tests how far the two crystals would react in time, or whether this interface could be grown. Other faces, endings or oxygen contents can give very different values."], "substrate": {"formula": "CaCd2As2", "space_group": "P-3m1", "lattice_lengths_A": [4.398, 4.398, 7.155], "face": "(0001)", "cells_in_the_ending": 1, "outer_planes_before_relaxing": "Cd, As at 0.9 Å, Ca at 2.6 Å", "on_the_relaxed_bare_face": "each element's outermost atom lies at a depth of 0.0 Å for Cd, 0.6 Å for As and 2.4 Å for Ca", "hse06_gap_eV": 0.91, "r2scan_rvv10_gap_without_spin_orbit_coupling_eV": 0.77, "spin_orbit_coupling_included": true, "bare_ionisation_energy_eV": 4.22, "bare_electron_affinity_eV": 3.32}, "film": {"formula": "Ir2Si", "space_group": "Pnma", "lattice_lengths_A": [5.265, 3.976, 7.646], "face": "(001)", "cells_in_the_ending": 1, "outer_planes_before_relaxing": "IrSi, Ir at 1.0 Å, Ir at 1.7 Å, IrSi at 2.6 Å", "on_the_relaxed_bare_face": "each element's outermost atom lies at a depth of 0.0 Å for Ir and 0.2 Å for Si", "note": "The lattice lengths are the unstrained crystal's, and the bare levels the strained film's.", "bare_work_function_eV": 4.99}, "fit": "4 cells of Ir₂Si(001) on 5 of CaCd₂As₂(0001), with [010] along [1-100], in 83.7 Å² and 196 atoms; the film is strained by +4.4% and −4.2% in the plane and +0.3% along its normal", "values": {"electron_barrier_eV": 0.66, "hole_barrier_eV": 0.25, "work_of_separation_J_per_m2": 1.92, "shortest_distance_across_A": 2.59, "interface_dipole_eV": 1.02}, "standard_errors": {}, "definitions": {"electron_barrier_eV": "The substrate's conduction edge less the Fermi level.", "hole_barrier_eV": "The Fermi level less the substrate's valence edge.", "work_of_separation_J_per_m2": "The energy to part the interface into two relaxed slabs, with the film still strained.", "shortest_distance_across_A": "The shortest distance between an atom of the substrate and one of the film.", "interface_dipole_eV": "How far joining raises the film's levels against the substrate's, from where a common vacuum level puts them."}, "search": ["the learned potential PET-MAD, with D3's dispersion, relaxed 32 placings, and has a work of separation of 2.04 J/m² for this one", "CaCd₂As₂ ends, before relaxing and in one cell of its face, in Cd, As at 0.9 Å, Ca at 2.6 Å", "Ir₂Si ends, before relaxing and in one cell of its face, in IrSi, Ir at 1.0 Å, Ir at 1.7 Å, IrSi at 2.6 Å"], "other_endings": [], "bonding": "shortest distance across 2.59 Å (Ir–As, the film's atom first); contacts within 1.17 times their covalent radii and 0.7 Å of both atoms' shortest: Ir–As 4.8 per nm² at 2.59–2.76 Å, Ir–Cd 14.3 per nm² at 2.71–3.12 Å, Si–Cd 3.6 per nm² at 2.75–2.97 Å", "structure": {"cell_A": [[0.0, 7.617, 0.0], [-10.994, -3.808, 0.0], [0.0, 0.0, 56.0]], "symbols": "Cd As Ca As Cd Cd As Ca As Cd Cd As Ca As Cd Cd As Ca As Cd Cd As Ca As Cd Cd As Ca As Cd Cd As Ca As Cd Cd As Ca As Cd Cd As Ca As Cd Cd As Ca As Cd Cd As Ca As Cd Cd As Ca As Cd Cd As Ca As Cd Cd As Ca As Cd Cd As Ca As Cd Cd As Ca As Cd Cd As Ca As Cd Cd As Ca As Cd Cd As Ca As Cd Cd As Ca As Cd Ir Si Ir Ir Si Ir Ir Si Ir Ir Si Ir Ir Si Ir Ir Si Ir Ir Si Ir Ir Si Ir Ir Si Ir Ir Si Ir Ir Si Ir Ir Si Ir Ir Si Ir Ir Si Ir Ir Si Ir Ir Si Ir Ir Si Ir Ir Si Ir Ir Si Ir Ir Si Ir Ir Si Ir Ir Si Ir Ir Si Ir Ir Si Ir Ir Si Ir Ir Si Ir Ir Si Ir Ir Si Ir Ir Si Ir Ir Si Ir Ir Si Ir Ir Si Ir", "substrate_atoms": 100, "positions_from_the_learned_potential_A": [[-6.6, 1.27, 6.99], [-8.8, 2.54, 7.56], [-8.79, 0.0, 9.36], [-6.6, 1.27, 11.05], [-8.8, 2.54, 11.96], [-6.6, 1.27, 13.86], [-8.8, 2.54, 14.8], [-8.8, 0.0, 16.49], [-6.6, 1.27, 18.17], [-8.8, 2.54, 19.11], [-6.6, 1.27, 21.02], [-8.8, 2.54, 21.96], [-8.8, 0.0, 23.64], [-6.6, 1.27, 25.33], [-8.8, 2.54, 26.27], [-6.6, 1.27, 28.17], [-8.82, 2.55, 29.06], [-8.85, -0.0, 30.72], [-6.57, 1.3, 31.91], [-8.31, 2.61, 33.32], [-2.2, 1.27, 6.99], [-4.4, 2.54, 7.56], [-4.4, 0.0, 9.36], [-2.2, 1.27, 11.05], [-4.4, 2.54, 11.96], [-2.2, 1.27, 13.86], [-4.4, 2.54, 14.8], [-4.4, 0.0, 16.49], [-2.2, 1.27, 18.17], [-4.4, 2.54, 19.11], [-2.2, 1.27, 21.02], [-4.4, 2.54, 21.96], [-4.4, 0.0, 23.64], [-2.2, 1.27, 25.33], [-4.4, 2.54, 26.27], [-2.2, 1.27, 28.17], [-4.38, 2.55, 29.07], [-4.33, -0.03, 30.75], [-2.37, 1.22, 32.71], [-4.75, 2.59, 33.28], [-4.4, 5.08, 6.99], [-6.6, -1.27, 7.56], [-6.59, 3.81, 9.36], [-4.4, 5.08, 11.05], [-6.6, -1.27, 11.96], [-4.4, 5.08, 13.86], [-6.6, -1.27, 14.8], [-6.6, 3.81, 16.49], [-4.4, 5.08, 18.17], [-6.6, -1.27, 19.11], [-4.4, 5.08, 21.02], [-6.6, -1.27, 21.96], [-6.6, 3.81, 23.64], [-4.4, 5.08, 25.33], [-6.6, -1.27, 26.27], [-4.4, 5.08, 28.17], [-6.6, -1.26, 29.05], [-6.6, 3.9, 30.68], [-4.48, 5.17, 32.57], [-6.76, -0.97, 33.26], [-8.8, -2.54, 6.99], [-0.0, 2.54, 7.56], [-10.99, -3.8, 9.36], [-8.8, -2.54, 11.05], [0.0, 2.54, 11.96], [-8.8, -2.54, 13.86], [0.0, 2.54, 14.8], [0.0, 0.0, 16.49], [-8.8, -2.54, 18.17], [0.0, 2.54, 19.11], [-8.8, -2.54, 21.02], [0.0, 2.54, 21.96], [0.0, 0.0, 23.64], [-8.8, -2.54, 25.33], [0.0, 2.54, 26.27], [-8.8, -2.54, 28.17], [-0.03, 2.53, 29.12], [-0.01, 7.59, 30.88], [-8.81, -2.53, 32.47], [-0.1, 2.53, 33.39], [-0.0, 5.08, 6.99], [-2.2, 6.35, 7.56], [-2.2, 3.81, 9.36], [-0.0, 5.08, 11.05], [-2.2, 6.35, 11.96], [0.0, 5.08, 13.86], [-2.2, 6.35, 14.8], [-2.2, 3.81, 16.49], [0.0, 5.08, 18.17], [-2.2, 6.35, 19.11], [0.0, 5.08, 21.02], [-2.2, 6.35, 21.96], [-2.2, 3.81, 23.64], [0.0, 5.08, 25.33], [-2.2, 6.35, 26.27], [0.0, 5.08, 28.17], [-2.18, 6.33, 29.12], [-2.23, 3.78, 30.89], [-10.74, 1.27, 32.68], [-2.1, 6.24, 33.29], [-5.71, -1.13, 49.01], [-3.3, -1.13, 48.8], [-7.38, 4.58, 48.25], [-4.49, 4.58, 47.46], [-5.87, -1.13, 46.69], [-2.83, 6.49, 46.39], [-6.51, 4.58, 45.39], [-3.47, 4.58, 45.08], [-4.81, -1.13, 44.35], [-2.04, 6.48, 43.63], [-6.21, 4.59, 42.9], [-3.76, 4.58, 42.64], [-5.55, -1.13, 41.55], [-3.1, 6.49, 41.28], [-7.27, 4.59, 40.55], [-4.5, 4.59, 39.81], [-5.84, -1.13, 39.08], [-2.81, 6.48, 38.8], [-6.49, 4.6, 37.78], [-3.42, 4.59, 37.44], [-4.79, -1.08, 36.66], [-1.99, 6.48, 36.02], [-6.13, 4.59, 35.43], [-3.8, 4.57, 35.0], [-0.21, 6.49, 49.01], [-8.79, 2.68, 48.8], [-1.89, 4.58, 48.25], [-9.99, 0.77, 47.46], [-0.37, 6.49, 46.69], [-8.32, 2.68, 46.39], [-1.01, 4.58, 45.39], [-8.96, 0.78, 45.08], [-10.31, 2.68, 44.35], [-7.54, 2.68, 43.63], [-0.71, 4.59, 42.9], [-9.26, 0.77, 42.64], [-0.05, 6.49, 41.55], [-8.6, 2.68, 41.28], [-1.78, 4.59, 40.55], [-9.99, 0.78, 39.83], [-0.32, 6.49, 39.08], [-8.31, 2.68, 38.79], [-0.96, 4.58, 37.81], [-8.93, 0.78, 37.4], [-10.3, 2.7, 36.64], [-7.48, 2.67, 35.94], [-0.68, 4.63, 35.4], [-9.39, 0.66, 34.95], [-5.71, 2.68, 49.01], [-3.3, 2.68, 48.8], [-7.38, 0.78, 48.25], [-4.49, 0.77, 47.46], [-5.87, 2.68, 46.69], [-2.83, 2.68, 46.39], [-6.51, 0.77, 45.39], [-3.47, 0.78, 45.08], [-4.81, 2.68, 44.35], [-2.04, 2.68, 43.63], [-6.21, 0.78, 42.9], [-3.76, 0.77, 42.64], [-5.55, 2.68, 41.55], [-3.1, 2.68, 41.28], [-7.27, 0.78, 40.55], [-4.5, 0.78, 39.82], [-5.84, 2.69, 39.07], [-2.8, 2.69, 38.8], [-6.49, 0.78, 37.79], [-3.45, 0.79, 37.47], [-4.81, 2.68, 36.69], [-1.92, 2.71, 35.94], [-6.0, 0.82, 35.41], [-3.61, 0.79, 35.01], [-0.21, 2.68, 49.01], [-8.79, -1.13, 48.8], [-1.89, 0.78, 48.25], [-9.99, -3.03, 47.46], [-0.37, 2.68, 46.69], [-8.32, -1.13, 46.39], [-1.01, 0.77, 45.39], [-8.96, -3.03, 45.08], [-10.31, -1.13, 44.35], [-7.54, -1.13, 43.63], [-0.71, 0.78, 42.9], [-9.26, -3.03, 42.64], [-0.05, 2.68, 41.55], [-8.6, -1.13, 41.28], [-1.78, 0.78, 40.55], [-9.99, -3.04, 39.83], [-0.33, 2.67, 39.1], [-8.3, -1.12, 38.81], [-0.99, 0.76, 37.81], [-8.92, -3.03, 37.43], [-10.29, -1.15, 36.76], [-7.43, -1.06, 35.91], [-0.61, 0.73, 35.44], [-9.29, -2.92, 34.95]], "relaxed_positions_A": [[-6.6, 1.27, 6.99], [-8.8, 2.54, 7.56], [-8.79, 0.0, 9.36], [-6.6, 1.27, 11.05], [-8.8, 2.54, 11.96], [-6.6, 1.27, 13.86], [-8.8, 2.54, 14.8], [-8.8, 0.0, 16.49], [-6.6, 1.27, 18.17], [-8.8, 2.54, 19.11], [-6.6, 1.27, 21.02], [-8.8, 2.54, 21.96], [-8.8, 0.0, 23.64], [-6.6, 1.27, 25.33], [-8.8, 2.54, 26.27], [-6.6, 1.27, 28.17], [-8.81, 2.55, 29.08], [-8.85, -0.02, 30.74], [-6.57, 1.28, 31.94], [-8.36, 2.57, 33.34], [-2.2, 1.27, 6.99], [-4.4, 2.54, 7.56], [-4.4, 0.0, 9.36], [-2.2, 1.27, 11.05], [-4.4, 2.54, 11.96], [-2.2, 1.27, 13.86], [-4.4, 2.54, 14.8], [-4.4, 0.0, 16.49], [-2.2, 1.27, 18.17], [-4.4, 2.54, 19.11], [-2.2, 1.27, 21.02], [-4.4, 2.54, 21.96], [-4.4, 0.0, 23.64], [-2.2, 1.27, 25.33], [-4.4, 2.54, 26.27], [-2.2, 1.27, 28.17], [-4.38, 2.54, 29.08], [-4.34, -0.03, 30.75], [-2.37, 1.25, 32.74], [-4.75, 2.58, 33.32], [-4.4, 5.08, 6.99], [-6.6, -1.27, 7.56], [-6.59, 3.81, 9.36], [-4.4, 5.08, 11.05], [-6.6, -1.27, 11.96], [-4.4, 5.08, 13.86], [-6.6, -1.27, 14.8], [-6.6, 3.81, 16.49], [-4.4, 5.08, 18.17], [-6.6, -1.27, 19.11], [-4.4, 5.08, 21.02], [-6.6, -1.27, 21.96], [-6.6, 3.81, 23.64], [-4.4, 5.08, 25.33], [-6.6, -1.27, 26.27], [-4.4, 5.08, 28.17], [-6.6, -1.26, 29.06], [-6.59, 3.88, 30.69], [-4.45, 5.12, 32.54], [-6.72, -1.02, 33.24], [-8.8, -2.54, 6.99], [-0.0, 2.54, 7.56], [-10.99, -3.8, 9.36], [-8.8, -2.54, 11.05], [0.0, 2.54, 11.96], [-8.8, -2.54, 13.86], [0.0, 2.54, 14.8], [0.0, 0.0, 16.49], [-8.8, -2.54, 18.17], [0.0, 2.54, 19.11], [-8.8, -2.54, 21.02], [0.0, 2.54, 21.96], [0.0, 0.0, 23.64], [-8.8, -2.54, 25.33], [0.0, 2.54, 26.27], [-8.8, -2.54, 28.17], [-0.02, 2.52, 29.13], [0.01, 7.58, 30.86], [-8.81, -2.56, 32.49], [-0.08, 2.5, 33.43], [-0.0, 5.08, 6.99], [-2.2, 6.35, 7.56], [-2.2, 3.81, 9.36], [-0.0, 5.08, 11.05], [-2.2, 6.35, 11.96], [0.0, 5.08, 13.86], [-2.2, 6.35, 14.8], [-2.2, 3.81, 16.49], [0.0, 5.08, 18.17], [-2.2, 6.35, 19.11], [0.0, 5.08, 21.02], [-2.2, 6.35, 21.96], [-2.2, 3.81, 23.64], [0.0, 5.08, 25.33], [-2.2, 6.35, 26.27], [0.0, 5.08, 28.17], [-2.18, 6.33, 29.13], [-2.23, 3.78, 30.86], [-10.78, 1.25, 32.7], [-2.15, 6.27, 33.3], [-5.72, -1.12, 49.06], [-3.3, -1.12, 48.85], [-7.39, 4.59, 48.3], [-4.5, 4.59, 47.51], [-5.88, -1.12, 46.74], [-2.84, 6.49, 46.44], [-6.52, 4.59, 45.44], [-3.47, 4.59, 45.13], [-4.82, -1.12, 44.41], [-2.05, 6.49, 43.68], [-6.21, 4.59, 42.95], [-3.77, 4.59, 42.69], [-5.56, -1.12, 41.6], [-3.11, 6.49, 41.33], [-7.28, 4.59, 40.6], [-4.52, 4.59, 39.86], [-5.86, -1.12, 39.14], [-2.83, 6.49, 38.86], [-6.49, 4.61, 37.81], [-3.41, 4.59, 37.45], [-4.76, -1.09, 36.74], [-1.96, 6.52, 36.0], [-6.14, 4.59, 35.45], [-3.83, 4.57, 35.04], [-0.22, 6.49, 49.06], [-8.8, 2.69, 48.85], [-1.9, 4.59, 48.3], [-10.0, 0.78, 47.51], [-0.38, 6.49, 46.74], [-8.33, 2.68, 46.44], [-1.02, 4.59, 45.44], [-8.97, 0.78, 45.13], [-10.32, 2.69, 44.41], [-7.55, 2.68, 43.68], [-0.72, 4.59, 42.95], [-9.26, 0.78, 42.69], [-0.06, 6.5, 41.6], [-8.61, 2.68, 41.33], [-1.78, 4.59, 40.6], [-10.0, 0.78, 39.85], [-0.35, 6.49, 39.13], [-8.33, 2.68, 38.84], [-1.0, 4.58, 37.81], [-8.9, 0.78, 37.43], [-10.28, 2.69, 36.73], [-7.45, 2.67, 35.92], [-0.7, 4.64, 35.39], [-9.41, 0.67, 35.03], [-5.72, 2.68, 49.06], [-3.3, 2.69, 48.85], [-7.39, 0.78, 48.3], [-4.5, 0.78, 47.51], [-5.88, 2.68, 46.74], [-2.84, 2.68, 46.44], [-6.52, 0.78, 45.44], [-3.47, 0.78, 45.13], [-4.82, 2.69, 44.41], [-2.05, 2.68, 43.68], [-6.21, 0.79, 42.95], [-3.77, 0.78, 42.69], [-5.56, 2.69, 41.6], [-3.11, 2.68, 41.33], [-7.28, 0.79, 40.6], [-4.52, 0.79, 39.85], [-5.87, 2.69, 39.13], [-2.82, 2.7, 38.86], [-6.5, 0.79, 37.8], [-3.44, 0.8, 37.51], [-4.79, 2.68, 36.77], [-1.9, 2.71, 35.91], [-5.99, 0.83, 35.43], [-3.62, 0.79, 35.04], [-0.22, 2.68, 49.06], [-8.8, -1.12, 48.85], [-1.9, 0.78, 48.3], [-10.0, -3.03, 47.51], [-0.38, 2.68, 46.74], [-8.33, -1.12, 46.44], [-1.02, 0.78, 45.44], [-8.97, -3.03, 45.13], [-10.32, -1.12, 44.41], [-7.55, -1.13, 43.68], [-0.72, 0.79, 42.95], [-9.26, -3.03, 42.69], [-0.06, 2.69, 41.6], [-8.61, -1.13, 41.33], [-1.78, 0.79, 40.6], [-10.0, -3.03, 39.86], [-0.37, 2.69, 39.16], [-8.3, -1.11, 38.86], [-1.02, 0.77, 37.85], [-8.9, -3.03, 37.47], [-10.28, -1.15, 36.83], [-7.4, -1.05, 35.89], [-0.54, 0.75, 35.51], [-9.25, -2.94, 35.01]], "largest_force_eV_per_A": 0.027}, "run_times": ["structure search with the learned potential PET-MAD and D3 (196 atoms): 272 s on 16 vCPUs (AMD EPYC).", "r²SCAN+rVV10 potentials and edges of a bulk crystal in our DFT code (5 atoms): 4 s on 16 vCPUs (AMD EPYC).", "HSE06 band edges of a bulk crystal in our DFT code (5 atoms): 9 s on 16 vCPUs (AMD EPYC).", "r²SCAN+rVV10 relaxation of a slab in our DFT code, 3 runs (96 to 196 atoms): 34 to 1,883 s each on 16 vCPUs (AMD EPYC, Intel Xeon).", "r²SCAN+rVV10 single point of a slab in our DFT code (196 atoms): 626 s on 60 vCPUs (Intel Xeon).", "r²SCAN+rVV10 single point of a slab in our DFT code, 2 runs (96 to 100 atoms): 206 to 241 s each on 16 vCPUs (Intel Xeon)."]}